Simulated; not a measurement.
{"material": "Fm-3m PbS(111) on R3m MoS₂(0001)", "family": "junctions of semiconductors and insulators", "design": {"substrate": "MoS2 R3m", "film": "PbS", "fit": 1}, "method": "One abrupt interface between two stoichiometric slabs in vacuum, at 0 K, with the film strained to the substrate. Indices are on the axes of each space group's standard setting. Each crystal was relaxed beforehand in r²SCAN+rVV10 in VASP. The learned potential PET-MAD ranked its faces and endings, and with D3 chose the arrangement, and but for magnetic metals and some other magnets set the film's thinning and inner displacements and each slab's far face, which DFT holds as they are. r²SCAN+rVV10 in our DFT code (PAW, 480 eV, dipole correction) relaxed up to 6 Å on each side of the interface, and the same atoms of each slab alone, for up to three pairs of endings. The values are those of the pair with the highest work of separation less the cost of its two cuts, which is the potential's less what the bare slabs gain in DFT. Band edges are those of the unstrained bulk crystals in HSE06, plus any spin–orbit shift, lined up by the atoms' potentials in each slab's middle, and followed to the interface along any field there. The spin–orbit shifts of PbS are HSE06's own, on that build. They're how far the whole zone's edges move, against the mean potential, when the coupling is turned on. The spin–orbit shifts of MoS₂ are from r²SCAN in VASP.", "check_against_measurements": {"summary": "The valence offsets were compared with published measurements on 103 pairs, whatever face was measured, and the conduction offsets on 40, many of them derived from measured gaps. They were 0.91 and 0.93 eV off (root mean square). Half of the valence offsets were within 0.38 eV, but 19 missed by over 1 eV, and the worst by 3.9 eV. Sorted afterwards, those with a face that is said to be made neutral by a partly filled plane, or with a warning of a field, did no better than predicting no change, and those with a gap of over 6 eV were about 1.2 eV off. The work and the dipole are unchecked. About a fifth of the library was added after this comparison: most of its magnets, ordered alloys and semimetals, every crystal of over 24 atoms, and those with Pr, Nd or a noble gas.", "properties": {"valence offset": {"bar": "missed, with a mean error in a change of 0.92 eV, against a bar of 0.35 and 1.76 for predicting no change", "least_change_taken_as_resolved": "0.95 eV"}, "conduction offset": {"bar": "missed, with a mean error in a change of 0.70 eV, against a bar of 0.35 and 1.42 for predicting no change", "least_change_taken_as_resolved": "0.95 eV"}}}, "known_limit": "Our DFT code often warns that a k-mesh, which is shifted off Γ, lacks the crystal's symmetry. For 107 bulk crystals with that warning, the HSE06 gaps were within 0.1 eV of VASP's. Its effect on the slabs is untested.", "warnings": ["Nothing tests how far the two crystals would react in time, or whether this interface could be grown. Other faces, endings or oxygen contents can give very different values."], "caution": "Some of these results are doubtful; see the notes after them.", "substrate": {"formula": "MoS2", "space_group": "R3m", "lattice_lengths_A": [3.178, 3.178, 18.608], "face": "(0001)", "cells_in_the_ending": 1, "outer_planes_before_relaxing": "S, Mo at 1.6 Å", "on_the_relaxed_bare_face": "each element's outermost atom lies at a depth of 0.0 Å for S and 1.6 Å for Mo", "hse06_gap_eV": 1.41, "r2scan_rvv10_gap_without_spin_orbit_coupling_eV": 1.02, "spin_orbit_coupling_included": true, "bare_ionisation_energy_eV": 5.74, "bare_electron_affinity_eV": 4.33}, "film": {"formula": "PbS", "space_group": "Fm-3m", "lattice_lengths_A": [5.944, 5.944, 5.944], "face": "(111)", "cells_in_the_ending": 2, "outer_planes_before_relaxing": "Pb, S₂ at 1.7 Å", "on_the_relaxed_bare_face": "each element's outermost atom lies at a depth of 0.0 Å for Pb and 1.3 Å for S", "note": "The lattice lengths are the unstrained crystal's, and the bare levels the strained film's.", "hse06_gap_eV": 0.3, "r2scan_rvv10_gap_without_spin_orbit_coupling_eV": 0.59, "spin_orbit_coupling_included": true, "bare_ionisation_energy_eV": 4.01, "bare_electron_affinity_eV": 3.71}, "fit": "4 cells of PbS(111) on 7 of MoS₂(0001), with [1-10] along [41-50], in 61.2 Å² and 140 atoms; the film is strained by +0.0% and +0.0% in the plane and +0.0% along its normal", "values": {"valence_offset_eV": 1.13, "conduction_offset_eV": 0.02, "work_of_separation_J_per_m2": 0.26, "shortest_distance_across_A": 3.27, "interface_dipole_eV": -0.59, "alignment": "between types I and II, as the two conduction edges are nearly level"}, "standard_errors": {"valence_offset_eV": 0.2, "conduction_offset_eV": 0.2, "interface_dipole_eV": 0.2}, "definitions": {"valence_offset_eV": "The film's valence edge less the substrate's.", "conduction_offset_eV": "The film's conduction edge less the substrate's.", "work_of_separation_J_per_m2": "The energy to part the interface into two relaxed slabs, with the film still strained.", "shortest_distance_across_A": "The shortest distance between an atom of the substrate and one of the film.", "interface_dipole_eV": "How far joining raises the film's levels against the substrate's, from where a common vacuum level puts them.", "standard_errors": "Rough allowances for tied endings, a field in a slab, charge in r²SCAN's bands or a semimetal's gap on the k-mesh. They aren't statistical, and leave out the method's own error."}, "search": ["the learned potential PET-MAD, with D3's dispersion, relaxed 32 placings, and has a work of separation of 0.36 J/m² for this one", "MoS₂ ends, before relaxing and in one cell of its face, in S, Mo at 1.6 Å", "PbS(111) is made neutral by a partly filled outer plane, and ends, before relaxing and in 2 cells of its face, in Pb, S₂ at 1.7 Å"], "other_endings": [], "bonding": "shortest distance across 3.27 Å (Pb–S, the film's atom first); contacts within 1.17 times their covalent radii and 0.7 Å of both atoms' shortest: none", "structure": {"cell_A": [[-1.589, 8.256, 0.0], [-6.355, -5.504, 0.0], [0.0, 0.0, 61.44]], "symbols": "S Mo S S Mo S S Mo S S Mo S S Mo S S Mo S S Mo S S Mo S S Mo S S Mo S S Mo S S Mo S S Mo S S Mo S S Mo S S Mo S S Mo S S Mo S S Mo S S Mo S S Mo S S Mo S S Mo S S Mo S S Mo S S Mo S S Mo S S Mo S Pb S S Pb Pb S S Pb Pb S S Pb Pb S S Pb Pb S S Pb Pb S S Pb Pb S S Pb Pb S S Pb Pb S S Pb Pb S S Pb Pb S S Pb Pb S S Pb Pb S S Pb Pb S S Pb", "substrate_atoms": 84, "positions_from_the_learned_potential_A": [[-3.18, -1.83, 6.75], [-3.18, 0.01, 8.3], [-3.18, -1.82, 9.85], [-4.77, -2.75, 12.89], [-4.77, -0.92, 14.44], [-4.77, -2.75, 16.0], [-4.77, -0.92, 19.09], [-3.18, -1.83, 20.65], [-4.77, -0.92, 22.2], [-3.18, -1.85, 25.23], [-3.18, -0.02, 26.78], [-3.18, -1.84, 28.34], [-4.77, 0.93, 6.75], [-4.77, 2.76, 8.3], [-4.77, 0.93, 9.85], [-6.36, 0.0, 12.89], [-6.36, 1.83, 14.44], [-6.36, 0.0, 16.0], [-6.36, 1.83, 19.09], [-4.77, 0.92, 20.65], [-6.36, 1.83, 22.2], [-4.77, 0.9, 25.23], [-4.76, 2.74, 26.78], [-4.79, 0.9, 28.32], [-1.59, 0.93, 6.75], [-1.59, 2.76, 8.3], [-1.59, 0.93, 9.85], [-3.18, 0.0, 12.89], [-3.18, 1.83, 14.44], [-3.18, 0.0, 16.0], [-3.18, 1.83, 19.09], [-1.59, 0.92, 20.65], [-3.18, 1.83, 22.2], [-1.59, 0.91, 25.23], [-1.59, 2.74, 26.79], [-1.59, 0.91, 28.34], [-3.18, 3.68, 6.75], [-3.18, 5.51, 8.3], [-3.18, 3.68, 9.85], [-4.77, 2.75, 12.89], [-4.77, 4.59, 14.44], [-4.77, 2.75, 16.0], [-4.77, 4.59, 19.09], [-3.18, 3.67, 20.65], [-4.77, 4.59, 22.2], [-3.18, 3.66, 25.23], [-3.18, 5.49, 26.79], [-3.18, 3.66, 28.34], [-6.36, 3.68, 6.75], [-4.77, -2.74, 8.3], [-6.36, 3.68, 9.85], [-0.0, 0.0, 12.89], [-6.36, -3.67, 14.44], [-7.94, 2.75, 16.0], [-6.36, -3.67, 19.09], [-6.36, 3.67, 20.65], [-6.36, -3.67, 22.2], [-6.36, 3.66, 25.23], [-4.77, -2.76, 26.78], [-6.34, 3.67, 28.32], [-6.36, -1.83, 6.75], [-6.36, 0.01, 8.3], [-6.36, -1.82, 9.85], [-1.59, 2.75, 12.89], [-1.59, 4.59, 14.44], [-1.59, 2.75, 16.0], [-1.59, 4.59, 19.09], [-6.36, -1.83, 20.65], [-1.59, 4.59, 22.2], [-6.36, -1.85, 25.23], [-6.37, -0.02, 26.78], [-6.36, -1.85, 28.34], [-1.59, 6.43, 6.75], [-0.0, 0.01, 8.3], [-1.59, 6.43, 9.85], [-3.18, 5.5, 12.89], [-1.59, -0.92, 14.44], [-3.18, 5.5, 16.0], [-1.59, -0.92, 19.09], [-1.59, 6.42, 20.65], [-1.59, -0.92, 22.2], [-1.6, 6.41, 25.23], [-1.59, 8.24, 26.79], [-1.59, 6.4, 28.34], [-5.14, -2.68, 54.69], [-1.17, 2.36, 53.39], [-2.06, 6.2, 53.16], [-2.81, -2.37, 51.54], [-6.0, -5.15, 51.54], [-5.23, -2.94, 49.77], [-2.0, -0.04, 49.87], [-2.03, 6.31, 48.09], [-1.23, 2.18, 48.09], [-2.82, -2.41, 46.37], [-6.0, -5.16, 46.37], [-2.03, -0.12, 44.65], [-5.21, -2.87, 44.65], [-2.03, 6.31, 42.94], [-1.23, 2.18, 42.94], [-6.0, -5.16, 41.22], [-6.79, -1.03, 41.22], [-2.03, -0.12, 39.51], [-5.21, -2.87, 39.51], [-1.23, 2.18, 37.79], [-2.03, 6.31, 37.79], [-5.97, -5.09, 36.16], [-6.83, -1.1, 36.07], [-5.2, -2.83, 34.28], [-2.05, -0.16, 34.36], [-1.23, 2.06, 32.64], [-2.01, 6.36, 32.8], [-7.68, 2.91, 31.23], [-2.76, 4.2, 54.69], [-5.14, 3.74, 53.39], [-4.45, -0.68, 53.16], [-6.78, -0.99, 51.54], [-3.62, 1.72, 51.54], [-2.85, 3.94, 49.77], [-5.97, 1.34, 49.87], [-4.41, -0.57, 48.09], [-5.21, 3.55, 48.09], [-6.79, -1.03, 46.37], [-3.62, 1.72, 46.37], [-6.0, 1.26, 44.65], [-2.82, 4.01, 44.65], [-4.41, -0.57, 42.94], [-5.21, 3.55, 42.94], [-3.62, 1.72, 41.22], [-2.82, -2.41, 41.22], [-6.0, 1.26, 39.51], [-2.82, 4.01, 39.51], [-5.21, 3.55, 37.79], [-4.41, -0.57, 37.79], [-3.6, 1.77, 36.18], [-4.42, 5.78, 36.09], [-2.81, 4.06, 34.33], [-6.01, 1.22, 34.34], [-5.29, 3.43, 32.57], [-4.37, -0.46, 32.73], [-3.62, 1.64, 31.25]], "relaxed_positions_A": [[-3.18, -1.83, 6.75], [-3.18, 0.01, 8.3], [-3.18, -1.82, 9.85], [-4.77, -2.75, 12.89], [-4.77, -0.92, 14.44], [-4.77, -2.75, 16.0], [-4.77, -0.92, 19.09], [-3.18, -1.83, 20.65], [-4.77, -0.92, 22.2], [-3.18, -1.84, 25.26], [-3.18, -0.01, 26.82], [-3.18, -1.84, 28.38], [-4.77, 0.93, 6.75], [-4.77, 2.76, 8.3], [-4.77, 0.93, 9.85], [-6.36, 0.0, 12.89], [-6.36, 1.83, 14.44], [-6.36, 0.0, 16.0], [-6.36, 1.83, 19.09], [-4.77, 0.92, 20.65], [-6.36, 1.83, 22.2], [-4.77, 0.91, 25.26], [-4.77, 2.74, 26.81], [-4.79, 0.9, 28.36], [-1.59, 0.93, 6.75], [-1.59, 2.76, 8.3], [-1.59, 0.93, 9.85], [-3.18, 0.0, 12.89], [-3.18, 1.83, 14.44], [-3.18, 0.0, 16.0], [-3.18, 1.83, 19.09], [-1.59, 0.92, 20.65], [-3.18, 1.83, 22.2], [-1.59, 0.91, 25.27], [-1.59, 2.75, 26.82], [-1.59, 0.91, 28.38], [-3.18, 3.68, 6.75], [-3.18, 5.51, 8.3], [-3.18, 3.68, 9.85], [-4.77, 2.75, 12.89], [-4.77, 4.59, 14.44], [-4.77, 2.75, 16.0], [-4.77, 4.59, 19.09], [-3.18, 3.67, 20.65], [-4.77, 4.59, 22.2], [-3.18, 3.67, 25.26], [-3.19, 5.5, 26.82], [-3.18, 3.67, 28.37], [-6.36, 3.68, 6.75], [-4.77, -2.74, 8.3], [-6.36, 3.68, 9.85], [0.0, 0.0, 12.89], [-6.36, -3.67, 14.44], [-7.94, 2.75, 16.0], [-6.36, -3.67, 19.09], [-6.36, 3.67, 20.65], [-6.36, -3.67, 22.2], [-6.36, 3.67, 25.26], [-4.77, -2.75, 26.82], [-6.35, 3.67, 28.36], [-6.36, -1.83, 6.75], [-6.36, 0.01, 8.3], [-6.36, -1.82, 9.85], [-1.59, 2.75, 12.89], [-1.59, 4.59, 14.44], [-1.59, 2.75, 16.0], [-1.59, 4.59, 19.09], [-6.36, -1.83, 20.65], [-1.59, 4.59, 22.2], [-6.36, -1.84, 25.26], [-6.37, -0.01, 26.81], [-6.36, -1.84, 28.38], [-1.59, 6.43, 6.75], [-0.0, 0.01, 8.3], [-1.59, 6.43, 9.85], [-3.18, 5.5, 12.89], [-1.59, -0.92, 14.44], [-3.18, 5.5, 16.0], [-1.59, -0.92, 19.09], [-1.59, 6.42, 20.65], [-1.59, -0.92, 22.2], [-1.6, 6.42, 25.26], [-1.59, 8.25, 26.82], [-1.59, 6.41, 28.37], [-5.13, -2.67, 54.7], [-1.16, 2.37, 53.39], [-2.06, 6.21, 53.16], [-2.8, -2.36, 51.54], [-5.99, -5.15, 51.54], [-5.22, -2.94, 49.77], [-1.99, -0.03, 49.87], [-2.02, 6.31, 48.09], [-1.23, 2.18, 48.09], [-2.81, -2.41, 46.37], [-5.99, -5.16, 46.37], [-2.02, -0.11, 44.66], [-5.2, -2.86, 44.66], [-2.02, 6.31, 42.94], [-1.23, 2.18, 42.94], [-5.99, -5.16, 41.22], [-6.79, -1.03, 41.22], [-2.02, -0.11, 39.51], [-5.2, -2.86, 39.51], [-1.23, 2.18, 37.79], [-2.02, 6.31, 37.79], [-5.96, -5.08, 36.11], [-6.82, -1.09, 36.03], [-5.2, -2.87, 34.38], [-2.05, -0.18, 34.35], [-1.22, 2.1, 32.61], [-2.01, 6.35, 32.76], [-7.67, 2.94, 31.31], [-2.75, 4.21, 54.7], [-5.13, 3.74, 53.39], [-4.44, -0.67, 53.16], [-6.77, -0.99, 51.54], [-3.61, 1.73, 51.54], [-2.84, 3.94, 49.77], [-5.96, 1.34, 49.87], [-4.4, -0.57, 48.09], [-5.2, 3.56, 48.09], [-6.79, -1.03, 46.37], [-3.61, 1.72, 46.37], [-5.99, 1.26, 44.66], [-2.81, 4.02, 44.66], [-4.4, -0.57, 42.94], [-5.2, 3.56, 42.94], [-3.61, 1.72, 41.22], [-2.81, -2.41, 41.22], [-5.99, 1.26, 39.51], [-2.81, 4.02, 39.51], [-5.2, 3.56, 37.79], [-4.4, -0.57, 37.79], [-3.59, 1.78, 36.14], [-4.41, 5.79, 36.05], [-2.82, 4.02, 34.4], [-6.01, 1.19, 34.33], [-5.27, 3.47, 32.54], [-4.37, -0.47, 32.68], [-3.61, 1.65, 31.32]], "largest_force_eV_per_A": 0.015}, "notes_on_the_results": {"warnings": ["PbS's bare levels, and so the dipole, are those of its partly filled plane, and may be far from a real surface's. So may the line-up, where the crystals hardly bond.", "Spin–orbit coupling may close or invert PbS's gap, so its edges may be out by a few tenths of an eV.", "In r²SCAN's narrower gaps the two crystals' bands overlap, so charge that passes between them may make the offsets too small.", "The comparison with measurements had no search of the whole zone, and took every spin–orbit shift from r²SCAN, so it doesn't test how the edges of PbS are found here."]}, "run_times": ["structure search with the learned potential PET-MAD and D3 (140 atoms): 244 s on 16 vCPUs (AMD EPYC).", "r²SCAN+rVV10 potentials and edges of a bulk crystal in our DFT code, 2 runs (2 to 3 atoms): 5 to 9 s each on 16 vCPUs (AMD EPYC).", "HSE06 band edges of a bulk crystal in our DFT code, 2 runs (2 to 3 atoms): 8 to 17 s each on 16 vCPUs (AMD EPYC).", "r²SCAN+rVV10 relaxation of a slab in our DFT code, 3 runs (56 to 140 atoms): 33 to 291 s each on 16 vCPUs (AMD EPYC, Intel Xeon).", "r²SCAN+rVV10 single point of a slab in our DFT code, 3 runs (56 to 140 atoms): 51 to 231 s each on 16 vCPUs (AMD EPYC, Intel Xeon).", "HSE06 band edges of MoS₂, at listed points and over the zone, in our DFT code (3 atoms): 16 s on 16 vCPUs (AMD EPYC).", "HSE06 band edges of PbS, at listed points and over the zone, in our DFT code (2 atoms): 9 s on 16 vCPUs (AMD EPYC).", "HSE06 band edges of PbS over the zone, without and with spin–orbit coupling, each started from r²SCAN, in our DFT code (2 atoms): 54 s on 16 vCPUs (Intel Xeon)."]}